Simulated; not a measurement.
{"series": "Adsorption of single atoms on hydroxylated monoclinic ZrO₂(001), with 7.5 bridging OH per nm²", "what_changes": "the element", "about": "These values are gathered from the members' own records, and the series may have further members that aren't given here. A pair of members is compared in the methods that have both. The methods disagree on it if two put it in opposite orders, each by more than any stated margin, and it's otherwise too close to tell if one is within that margin. Signs are counted likewise. A percentage is null where the mean size is within the margin. Agreement between methods doesn't show that they're right.", "quantities": [{"quantity": "adsorption energy, in eV", "methods_and_checks": ["Plane-wave PAW DFT, with one adsorbate in a periodic slab's cell. A learned potential proposed the poses, r²SCAN+rVV10 relaxed the best, and the other functionals took its lowest structure, which they relaxed again on metals and left as it was elsewhere, so another form may be lower in them. Each value is for the lowest structure found in which the adsorbate stays whole, counted from the clean slab and the free adsorbate, and is negative for binding. A member that reacted in every start, or in effect in its lowest structure, is missing. Reactions weren't searched for and no barrier was calculated, so a member with no remark on a lower product may be only metastable too. Members can also differ in their cell, as each one's coverage shows, and unlike surfaces in their slab's thickness and in how fully they're ended."], "members": [{"member": "H", "note": "0.9 per nm²; H bonded to the surface's O at 0.96 Å; its class is unchecked against measurements", "r²SCAN+rVV10": -0.87, "rev-vdW-DF2": -1.02, "RPBE-D3": -0.82, "HSE06-D3": -0.83, "ωB97M-V": -0.58}, {"member": "N", "note": "0.9 per nm²; N bonded to the surface's Zr at 2.14 Å, hydrogen-bonded, with 1 Zr–O bond of the slab opened; its class is unchecked against measurements", "r²SCAN+rVV10": -1.64, "rev-vdW-DF2": -2.02, "RPBE-D3": -1.77, "HSE06-D3": -1.72, "ωB97M-V": -1.51}, {"member": "O", "note": "0.9 per nm²; O bonded to the surface's Zr at 2.16 Å, with 1 Zr–O bond of the slab opened, reaching below the outermost atoms; its class is unchecked against measurements", "r²SCAN+rVV10": -2.31, "rev-vdW-DF2": -2.63, "RPBE-D3": -2.12, "HSE06-D3": -2.1, "ωB97M-V": -2.16}, {"member": "F", "note": "0.9 per nm²; F bonded to the surface's Zr at 2.16 Å, with 1 Zr–O bond of the slab opened; its class is unchecked against measurements", "r²SCAN+rVV10": -2.68, "rev-vdW-DF2": -2.84, "RPBE-D3": -2.46, "HSE06-D3": -2.28, "ωB97M-V": -2.27}, {"member": "Cl", "note": "0.9 per nm²; Cl bonded to the surface's Zr at 2.63 Å, hydrogen-bonded; its class is unchecked against measurements", "r²SCAN+rVV10": -1.34, "rev-vdW-DF2": -1.31, "RPBE-D3": -1.06, "HSE06-D3": -1.18, "ωB97M-V": -0.95}], "agreement": {"margin": 0.05, "all methods": {"on_each_member's_sign": {"agree": 5, "disagree": 0}, "on_each_pair's_order": {"agree": 10, "disagree": 0}}, "rev-vdW-DF2 against r²SCAN+rVV10": {"on_each_member's_sign": {"agree": 5, "disagree": 0}, "on_each_pair's_order": {"agree": 10, "disagree": 0}, "mean_difference": -0.196, "mean_absolute_difference_as_percent_of_the_mean_size": 11.8, "mean_absolute_difference_in_changes_between_members_as_percent_of_their_mean_size": 21.6}, "RPBE-D3 against r²SCAN+rVV10": {"on_each_member's_sign": {"agree": 5, "disagree": 0}, "on_each_pair's_order": {"agree": 10, "disagree": 0}, "mean_difference": 0.122, "mean_absolute_difference_as_percent_of_the_mean_size": 9.8, "mean_absolute_difference_in_changes_between_members_as_percent_of_their_mean_size": 21.6}, "HSE06-D3 against r²SCAN+rVV10": {"on_each_member's_sign": {"agree": 5, "disagree": 0}, "on_each_pair's_order": {"agree": 10, "disagree": 0}, "mean_difference": 0.146, "mean_absolute_difference_as_percent_of_the_mean_size": 10.1, "mean_absolute_difference_in_changes_between_members_as_percent_of_their_mean_size": 24.6}, "ωB97M-V against r²SCAN+rVV10": {"on_each_member's_sign": {"agree": 5, "disagree": 0}, "on_each_pair's_order": {"agree": 10, "disagree": 0}, "mean_difference": 0.274, "mean_absolute_difference_as_percent_of_the_mean_size": 15.5, "mean_absolute_difference_in_changes_between_members_as_percent_of_their_mean_size": 17.4}}}]}